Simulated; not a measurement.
{"series": "Reactions with SiH3 in the gas: abstraction, at a precursor's F", "what_changes": "the precursor, which may be a fragment of one or the product of its earlier exchanges, and may never have been made", "about": "These values are gathered from the members' own records, and the series may have further members that aren't given here. A pair of members is compared in the methods that have both. The methods disagree on it if two put it in opposite orders, each by more than any stated margin, and it's otherwise too close to tell if one is within that margin. Signs are counted likewise. A percentage is null where the mean size is within the margin. Agreement between methods doesn't show that they're right.", "quantities": [{"quantity": "the reaction's enthalpy at 298 K, in kJ/mol", "methods_and_checks": ["Single points in def2-TZVPD in PySCF, on ωB97X-D3(BJ) structures (or in a few cases ωB97X-V's) that the learned potential OrbMol-v2 proposed, with harmonic thermal terms. Each is one reaction of free molecules in the gas, which was listed by rule, and the pair may react faster in another way. Against measurements on small molecules, ωB97M-V missed three of our five marks. Its reaction enthalpies are off by 7 kJ/mol on average (8%) in 27 cases with no transition metal, which passed, and by 20 (24%) in 14 with one, which missed. Its 16 rates of abstraction are off threefold on average, which passed. Its 12 other rates are off twentyfold, and their changes between like cases by 106%, which missed. The worst are its only two of transition metals: Ti(NMe2)4 with NH3 is ten million times too slow, for no known reason, and Fe(CO)4 with H2, which changes spin, 20,000 times too fast. Its 20 activation energies are off by 7 kJ/mol (42%), which missed. In that order CCSD(T), which lacks that Ti case, is off by 6%, 16%, elevenfold, eightfold and 21%. Four more cases have no calculated rate. Nearly all the rates are of silanes and germanes, and none is of Mo, W, Ru, Rh or Ir, nor of an exchange between centres, a silylation, an addition to an oxo or a transfer of O."], "members": [{"member": "AlF3 + SiH3 → AlF2 + SiH3F", "ωB97M-V": 17.2, "PW6B95-D3(BJ)": 12.3, "PBE0-D3(BJ)": 15.7, "r²SCAN-D4": 21.0}, {"member": "GaF3 + SiH3 → GaF2 + SiH3F", "note": "Its own record has doubts.", "ωB97M-V": -125.0, "PW6B95-D3(BJ)": -121.1, "PBE0-D3(BJ)": -111.7, "r²SCAN-D4": -110.0}, {"member": "HfF4 + SiH3 → HfF3 + SiH3F", "note": "Its own record has doubts.", "ωB97M-V": 29.8, "PW6B95-D3(BJ)": 31.9, "PBE0-D3(BJ)": 39.2, "r²SCAN-D4": 44.8}, {"member": "InF3 + SiH3 → InF2 + SiH3F", "ωB97M-V": -206.1, "PW6B95-D3(BJ)": -208.4, "PBE0-D3(BJ)": -198.0, "r²SCAN-D4": -197.4}, {"member": "IrF6 + SiH3 → IrF5 + SiH3F (IrF6 as a quartet) (IrF5 as a triplet)", "note": "Its own record has doubts.", "ωB97M-V": -327.4, "PW6B95-D3(BJ)": -303.5, "PBE0-D3(BJ)": -276.1, "r²SCAN-D4": -222.4}, {"member": "MoF5 + SiH3 → MoF4 + SiH3F (MoF4 as a triplet)", "ωB97M-V": -249.8, "PW6B95-D3(BJ)": -238.9, "PBE0-D3(BJ)": -222.8, "r²SCAN-D4": -183.7}, {"member": "MoF6 + SiH3 → MoF5 + SiH3F", "ωB97M-V": -285.7, "PW6B95-D3(BJ)": -269.7, "PBE0-D3(BJ)": -251.3, "r²SCAN-D4": -197.7}, {"member": "MoO2F2 + SiH3 → MoO2F + SiH3F", "note": "Its own record has doubts.", "ωB97M-V": -91.1, "PW6B95-D3(BJ)": -79.9, "PBE0-D3(BJ)": -65.9, "r²SCAN-D4": -45.3}, {"member": "MoOF4 + SiH3 → MoOF3 + SiH3F", "ωB97M-V": -215.0, "PW6B95-D3(BJ)": -201.6, "PBE0-D3(BJ)": -183.8, "r²SCAN-D4": -140.2}, {"member": "NbF5 + SiH3 → NbF4 + SiH3F", "note": "Its own record has doubts.", "ωB97M-V": -124.2, "PW6B95-D3(BJ)": -115.0, "PBE0-D3(BJ)": -101.2, "r²SCAN-D4": -71.0}, {"member": "PtF6 + SiH3 → PtF5 + SiH3F (PtF6 as a triplet)", "note": "Its own record has doubts.", "ωB97M-V": -460.2, "PW6B95-D3(BJ)": -430.5, "PBE0-D3(BJ)": -404.6, "r²SCAN-D4": -349.2}, {"member": "ReF6 + SiH3 → ReF5 + SiH3F (ReF5 as a triplet)", "note": "Its own record has doubts.", "ωB97M-V": -268.1, "PW6B95-D3(BJ)": -250.5, "PBE0-D3(BJ)": -236.3, "r²SCAN-D4": -193.8}, {"member": "RhF6 + SiH3 → RhF5 + SiH3F (RhF6 as a quartet) (RhF5 as a triplet)", "ωB97M-V": -481.8, "PW6B95-D3(BJ)": -450.4, "PBE0-D3(BJ)": -421.8, "r²SCAN-D4": -344.5}, {"member": "RuF5 + SiH3 → RuF4 + SiH3F (RuF5 as a quartet) (RuF4 as a quintet)", "ωB97M-V": -395.0, "PW6B95-D3(BJ)": -372.4, "PBE0-D3(BJ)": -358.9, "r²SCAN-D4": -319.8}, {"member": "RuOF4 + SiH3 → RuOF3 + SiH3F", "ωB97M-V": -361.1, "PW6B95-D3(BJ)": -346.0, "PBE0-D3(BJ)": -328.1, "r²SCAN-D4": -283.8}, {"member": "SiF4 + SiH3 → SiF3 + SiH3F", "ωB97M-V": 54.4, "PW6B95-D3(BJ)": 50.6, "PBE0-D3(BJ)": 53.7, "r²SCAN-D4": 56.7}, {"member": "TaF5 + SiH3 → TaF4 + SiH3F", "note": "Its own record has doubts.", "ωB97M-V": -56.9, "PW6B95-D3(BJ)": -50.1, "PBE0-D3(BJ)": -41.0, "r²SCAN-D4": -26.1}, {"member": "TiF4 + SiH3 → TiF3 + SiH3F", "ωB97M-V": -95.1, "PW6B95-D3(BJ)": -84.7, "PBE0-D3(BJ)": -66.2, "r²SCAN-D4": -30.7}, {"member": "WF6 + SiH3 → WF5 + SiH3F", "note": "Its own record has doubts.", "ωB97M-V": -141.2, "PW6B95-D3(BJ)": -128.6, "PBE0-D3(BJ)": -114.4, "r²SCAN-D4": -75.7}, {"member": "WOF4 + SiH3 → WOF3 + SiH3F", "note": "Its own record has doubts.", "ωB97M-V": -100.7, "PW6B95-D3(BJ)": -89.8, "PBE0-D3(BJ)": -78.1, "r²SCAN-D4": -55.5}, {"member": "ZrF4 + SiH3 → ZrF3 + SiH3F", "ωB97M-V": 17.9, "PW6B95-D3(BJ)": 22.3, "PBE0-D3(BJ)": 31.3, "r²SCAN-D4": 40.0}], "agreement": {"margin": 4.0, "all methods": {"on_each_member's_sign": {"agree": 21, "disagree": 0}, "on_each_pair's_order": {"agree": 200, "disagree": 5, "too_close_to_tell": 5}}, "PW6B95-D3(BJ) against ωB97M-V": {"on_each_member's_sign": {"agree": 21, "disagree": 0}, "on_each_pair's_order": {"agree": 206, "disagree": 1, "too_close_to_tell": 3}, "mean_difference": 11.5, "mean_absolute_difference_as_percent_of_the_mean_size": 6.4, "mean_absolute_difference_in_changes_between_members_as_percent_of_their_mean_size": 6.1}, "PBE0-D3(BJ) against ωB97M-V": {"on_each_member's_sign": {"agree": 21, "disagree": 0}, "on_each_pair's_order": {"agree": 205, "disagree": 1, "too_close_to_tell": 4}, "mean_difference": 25.9, "mean_absolute_difference_as_percent_of_the_mean_size": 13.4, "mean_absolute_difference_in_changes_between_members_as_percent_of_their_mean_size": 10.0}, "r²SCAN-D4 against ωB97M-V": {"on_each_member's_sign": {"agree": 21, "disagree": 0}, "on_each_pair's_order": {"agree": 200, "disagree": 4, "too_close_to_tell": 6}, "mean_difference": 56.2, "mean_absolute_difference_as_percent_of_the_mean_size": 28.8, "mean_absolute_difference_in_changes_between_members_as_percent_of_their_mean_size": 23.1}}}, {"quantity": "the enthalpy of the fastest path's highest saddle over the free reactants at 298 K, in kJ/mol", "methods_and_checks": ["Single points in def2-TZVPD in PySCF, on ωB97X-D3(BJ) structures (or in a few cases ωB97X-V's) that the learned potential OrbMol-v2 proposed, with harmonic thermal terms. Each is one reaction of free molecules in the gas, which was listed by rule, and the pair may react faster in another way. Against measurements on small molecules, ωB97M-V missed three of our five marks. Its reaction enthalpies are off by 7 kJ/mol on average (8%) in 27 cases with no transition metal, which passed, and by 20 (24%) in 14 with one, which missed. Its 16 rates of abstraction are off threefold on average, which passed. Its 12 other rates are off twentyfold, and their changes between like cases by 106%, which missed. The worst are its only two of transition metals: Ti(NMe2)4 with NH3 is ten million times too slow, for no known reason, and Fe(CO)4 with H2, which changes spin, 20,000 times too fast. Its 20 activation energies are off by 7 kJ/mol (42%), which missed. In that order CCSD(T), which lacks that Ti case, is off by 6%, 16%, elevenfold, eightfold and 21%. Four more cases have no calculated rate. Nearly all the rates are of silanes and germanes, and none is of Mo, W, Ru, Rh or Ir, nor of an exchange between centres, a silylation, an addition to an oxo or a transfer of O."], "members": [{"member": "AlF3 + SiH3 → AlF2 + SiH3F", "ωB97M-V": 12.9, "PW6B95-D3(BJ)": 0.2, "PBE0-D3(BJ)": -1.9, "r²SCAN-D4": -3.7}, {"member": "GaF3 + SiH3 → GaF2 + SiH3F", "note": "Its own record has doubts.", "ωB97M-V": -41.2, "PW6B95-D3(BJ)": -47.3, "PBE0-D3(BJ)": -45.9, "r²SCAN-D4": -51.3}, {"member": "HfF4 + SiH3 → HfF3 + SiH3F", "note": "Its own record has doubts.", "ωB97M-V": 38.4, "PW6B95-D3(BJ)": 31.5, "PBE0-D3(BJ)": 33.6, "r²SCAN-D4": 31.6}, {"member": "MoO2F2 + SiH3 → MoO2F + SiH3F", "note": "Its own record has doubts.", "ωB97M-V": -14.1, "PW6B95-D3(BJ)": -18.6, "PBE0-D3(BJ)": -13.2, "r²SCAN-D4": -10.4}, {"member": "NbF5 + SiH3 → NbF4 + SiH3F", "note": "Its own record has doubts.", "ωB97M-V": -0.8, "PW6B95-D3(BJ)": -9.1, "PBE0-D3(BJ)": -4.1, "r²SCAN-D4": -4.5}, {"member": "SiF4 + SiH3 → SiF3 + SiH3F", "ωB97M-V": 114.5, "PW6B95-D3(BJ)": 105.5, "PBE0-D3(BJ)": 105.7, "r²SCAN-D4": 104.2}, {"member": "TaF5 + SiH3 → TaF4 + SiH3F", "note": "Its own record has doubts.", "ωB97M-V": 5.8, "PW6B95-D3(BJ)": -1.5, "PBE0-D3(BJ)": 3.3, "r²SCAN-D4": 2.8}, {"member": "TiF4 + SiH3 → TiF3 + SiH3F", "ωB97M-V": 23.4, "PW6B95-D3(BJ)": 16.6, "PBE0-D3(BJ)": 21.1, "r²SCAN-D4": 19.7}, {"member": "WF6 + SiH3 → WF5 + SiH3F", "note": "Its own record has doubts.", "ωB97M-V": 27.8, "PW6B95-D3(BJ)": 14.8, "PBE0-D3(BJ)": 20.1, "r²SCAN-D4": 19.8}, {"member": "WOF4 + SiH3 → WOF3 + SiH3F", "note": "Its own record has doubts.", "ωB97M-V": 18.6, "PW6B95-D3(BJ)": 9.6, "PBE0-D3(BJ)": 14.7, "r²SCAN-D4": 13.9}, {"member": "ZrF4 + SiH3 → ZrF3 + SiH3F", "ωB97M-V": 34.4, "PW6B95-D3(BJ)": 27.6, "PBE0-D3(BJ)": 30.4, "r²SCAN-D4": 28.9}], "agreement": {"margin": 4.0, "all methods": {"on_each_member's_sign": {"agree": 8, "disagree": 0, "too_close_to_tell": 3}, "on_each_pair's_order": {"agree": 51, "disagree": 1, "too_close_to_tell": 3}}, "PW6B95-D3(BJ) against ωB97M-V": {"on_each_member's_sign": {"agree": 8, "disagree": 0, "too_close_to_tell": 3}, "on_each_pair's_order": {"agree": 52, "disagree": 0, "too_close_to_tell": 3}, "mean_difference": -8.22, "mean_absolute_difference_as_percent_of_the_mean_size": 27.2, "mean_absolute_difference_in_changes_between_members_as_percent_of_their_mean_size": 7.1}, "PBE0-D3(BJ) against ωB97M-V": {"on_each_member's_sign": {"agree": 8, "disagree": 0, "too_close_to_tell": 3}, "on_each_pair's_order": {"agree": 51, "disagree": 1, "too_close_to_tell": 3}, "mean_difference": -5.08, "mean_absolute_difference_as_percent_of_the_mean_size": 17.4, "mean_absolute_difference_in_changes_between_members_as_percent_of_their_mean_size": 10.8}, "r²SCAN-D4 against ωB97M-V": {"on_each_member's_sign": {"agree": 8, "disagree": 0, "too_close_to_tell": 3}, "on_each_pair's_order": {"agree": 51, "disagree": 1, "too_close_to_tell": 3}, "mean_difference": -6.25, "mean_absolute_difference_as_percent_of_the_mean_size": 22.9, "mean_absolute_difference_in_changes_between_members_as_percent_of_their_mean_size": 14.0}}}]}